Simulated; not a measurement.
{"series": "Thermal ALD from Rh(acac)(cod) and H2O", "what_changes": "the film or its face", "about": "These values are gathered from the members' own records, and the series may have further members that aren't given here. A pair of members is compared in the methods that have both. The methods disagree on it if two put it in opposite orders, each by more than any stated margin, and it's otherwise too close to tell if one is within that margin. Signs are counted likewise. A percentage is null where the mean size is within the margin. Agreement between methods doesn't show that they're right.", "quantities": [{"quantity": "the lowest temperature at which the film grows, limited or not, in K", "methods_and_checks": ["Our own mean-field simulations of thermal ALD on one face of the film, every 25 °C from 50 to 650 °C, with rate constants from plane-wave DFT: rev-vdW-DF2's structures and vibrations, and each functional's single points. Doses are 10 Pa of the precursor for 2 s and 100 Pa of each co-reactant for 10 s. optB88-vdW is close kin to rev-vdW-DF2, and RPBE has no dispersion, which can give a molecule a false barrier to landing. The model has only the film's own surface and buries free carbon only where a quantity says so, so it can miss the decomposition that ends a real window. It assumes that by-products never return, so that an uphill cycle can run, that a dose of Si or B limits itself, and that just one layer of a compound film can react in a cycle, and mixes freely. It also assumes that H and a co-reactant's own species don't crowd the precursor's, though in DFT's layers they do. Many windows rest on that, so a note gives rev-vdW-DF2's value with shared crowding where it differs. Each cycle has its own list of steps, whose choice can change a carbon-bearing precursor's growth hundreds of times, and decide whether there is any. A full layer can jam, since a step's products need their whole size in it, which can give a false lack of growth. Growth can be very sensitive to those sizes: making one residue 7% smaller cut one cycle's a hundredfold, and giving fragments that differ only in H their own sizes, in place of one, moved some onsets by over 200 K, in several functionals alike. Growth counts as the film's where it's near its composition, the precursor doesn't go on depositing with its residues, and no one foreign solid stays favoured, with over one atom a nm² of its foreign elements on the face, through all the doses (in unlimited growth, the precursor's) of the last cycle, or of most of the last ones where they swing. One usually is after some dose, so a real film may be impure. Growth doesn't count as self-limited where a longer dose of the precursor, or of a co-reactant with Al or Zn, was found to raise the deposit steeply, to several layers. All four functionals put every checked deposition from a halide, a carbonyl or RuO4 too far uphill, by about half of its enthalpy's mean size, so a lack of growth, or etching, may be false even where they agree. This model missed our pass mark against published processes (70% of each outcome right, and temperatures within 50 K, better than guessing their median and 75% in order). So did an earlier version, whose cases guided its changes. It ran at its own doses, on flat faces, and is fitted to no case, but wasn't built blind to any. Growth counted, self-limited or not, at any temperature that the paper tried, unless one foreign solid stayed favoured. The figures are rev-vdW-DF2's. Its new cases are too few for a pass. Of 6 processes that grew the metal, it grew it in 3, but all of those are just old cases with one more dose. In 6 that grew an oxide or a nitride, it grew no metal, but nothing else either. For 7 precursors, its temperatures of decomposition were a mean 219 K from the published ones (42% of the absolute temperature; +162 K with its sign), or 120 K (23%; +40 K) if their carbon can become graphite, against 85 K for guessing their median. Many of the published ones are only upper bounds, and one is disputed. On the old cases, which are no test of the changes, it grew the metal in 19 of the 24 that did (RPBE in 4, and rev-vdW-DF2 in 2 if every adsorbate crowds every other), and wrongly in 3 of the 11 that didn't. It was off by 78 K (16%; +58 K) in 18 lowest reported temperatures of growth, against 47 K for guessing, and by 267 K (50%; +255 K) in 8 of decomposition, or 126 K (24%; +37 K) with graphite, against 86 K. Temperatures outside 50 to 650 °C count as those ends, and without graphite 9 of the 15 precursors didn't decompose below 650 °C. Most of the processes that grew the metal burn the ligands of Ru, Rh or Ir, and none confirms the model's growth from a chloride, or of a silicide or an aluminide. The model also missed our pass mark on published processes for Co, Cu, Ni, Pt, W and four nitrides, with no silicide or aluminide among them. They were listed beforehand, but the model was then changed after runs on closely related cycles, and a few weren't calculated. In rev-vdW-DF2 it grew the metal in 13 of 15 that did (7 if every adsorbate crowds every other, and 4 in RPBE), though two of those were only a Cu precursor's own decomposition. The count stayed at 13 until more of nitrogen's steps were added, which made it 14, but that came after these results had been seen, so the gain is no test. It grew the metal in just 2 of 12 more that had been set aside as poorer tests. It grew a conducting nitride in 2 of 10 that did, and only from 450 °C. Of 28 that gave an oxide, another nitride or nothing, it wrongly grew the conductor in 11 (4 with that crowding), and nothing in 14. With O₂ or O₃ as the only co-reactant, all 12 processes of Co, Cu, Ni and W really gave oxides, but it gave the metal in 7. It was off by a mean 122 K (23% of the absolute temperature; +89 K with its sign) in 11 lowest reported temperatures of growth, most of all on the nitrides, against 79 K for guessing their median. In 11 temperatures of decomposition, many only bounds and none on Cu or Ni, it was off by 264 K (51%; +264 K), or 135 K (26%; +84 K) with graphite, against 66 K. Those figures count as 650 °C the 2 that didn't grow below that, and the 7 that didn't decompose (1 with graphite)."], "members": [{"member": "Rh(100)", "note": "None up to 923 K in RPBE. With shared crowding, 848 K. At 325 °C rev-vdW-DF2 favours solid C after Rh(acac)(cod), by 0.65 eV an atom. The model keeps such atoms on top, for another dose to remove, so a real film may be less pure, or that solid. The precursor's carbon has no sink in the model's main runs, so any that stays shuts the face, and limits the growth by assumption. A lack of deposition by the precursor alone, or a window's upper end, is therefore no sign that it's stable. In the other limit, if its carbon can also become graphite with no barrier, which may be too easy, the precursor alone first goes on depositing at 275 °C in rev-vdW-DF2. Only bare C atoms and chains become graphite, so any other fragments can jam the face, and delay that by over 100 K. Near or below the simulated amounts of O*, DFT's layers rebuild the face or react, so their saturation is unsure, and a real face may go on reacting.", "rev-vdW-DF2": 523.0, "r²SCAN+rVV10": 548.0, "optB88-vdW": 498.0}, {"member": "Rh(111)", "note": "None up to 923 K in RPBE. With shared crowding, 823 K. The cycles already deposit from 598 K in rev-vdW-DF2 (solid C) and 648 K in optB88-vdW (solid C), and only the favouring of that solid keeps this from counting. How much of it would form wasn't calculated. At 375 °C rev-vdW-DF2 favours solid C after Rh(acac)(cod), by 0.82 eV an atom. The model keeps such atoms on top, for another dose to remove, so a real film may be less pure, or that solid. The precursor's carbon has no sink in the model's main runs, so any that stays shuts the face, and limits the growth by assumption. A lack of deposition by the precursor alone, or a window's upper end, is therefore no sign that it's stable. In the other limit, if its carbon can also become graphite with no barrier, which may be too easy, the precursor alone first goes on depositing at 375 °C in rev-vdW-DF2. Only bare C atoms and chains become graphite, so any other fragments can jam the face, and delay that by over 100 K. At 350 to 400 °C in optB88-vdW the cycles don't settle, but swing, and their mean is given. Such swings need the model's uniform layer, and may not be real.", "rev-vdW-DF2": 623.0, "r²SCAN+rVV10": 648.0, "optB88-vdW": 673.0}, {"member": "Rh(211)", "note": "With shared crowding, 773 K. At 325 °C rev-vdW-DF2 favours solid C after Rh(acac)(cod), by 0.91 eV an atom. The model keeps such atoms on top, for another dose to remove, so a real film may be less pure, or that solid. In the model all sites are alike, and each fragment and top has the best place that was found, so on this face every site can act as the step's edge, and the terraces have no paths of their own. As the precursor lands, a ligand already lets go of much of its hold on the metal, so its binding includes that, and its first barriers aren't those of the whole molecule. Whether a search finds such a form is partly chance, and can make similar precursors' binding differ by over 2 eV. The precursor's carbon has no sink in the model's main runs, so any that stays shuts the face, and limits the growth by assumption. A lack of deposition by the precursor alone, or a window's upper end, is therefore no sign that it's stable. In the other limit, if its carbon can also become graphite with no barrier, which may be too easy, the precursor alone first goes on depositing at 275 °C in rev-vdW-DF2. Only bare C atoms and chains become graphite, so any other fragments can jam the face, and delay that by over 100 K. At 275 °C in r²SCAN+rVV10 the cycles don't settle, but swing, and their mean is given. Such swings need the model's uniform layer, and may not be real.", "rev-vdW-DF2": 498.0, "r²SCAN+rVV10": 523.0, "optB88-vdW": 498.0, "RPBE": 548.0}], "agreement": {"margin": 25.0, "all methods but RPBE": {"on_each_member's_sign": {"agree": 3, "disagree": 0}, "on_each_pair's_order": {"agree": 2, "disagree": 0, "too_close_to_tell": 1}}, "all methods": {"on_each_member's_sign": {"agree": 3, "disagree": 0}, "on_each_pair's_order": {"agree": 2, "disagree": 0, "too_close_to_tell": 1}}, "r²SCAN+rVV10 against rev-vdW-DF2": {"on_each_member's_sign": {"agree": 3, "disagree": 0}, "on_each_pair's_order": {"agree": 2, "disagree": 0, "too_close_to_tell": 1}, "mean_difference": 25.0, "mean_absolute_difference_as_percent_of_the_mean_size": 4.6, "mean_absolute_difference_in_changes_between_members_as_percent_of_their_mean_size": 0.0}, "optB88-vdW against rev-vdW-DF2": {"on_each_member's_sign": {"agree": 3, "disagree": 0}, "on_each_pair's_order": {"agree": 2, "disagree": 0, "too_close_to_tell": 1}, "mean_difference": 8.33, "mean_absolute_difference_as_percent_of_the_mean_size": 4.6, "mean_absolute_difference_in_changes_between_members_as_percent_of_their_mean_size": 60.0}}}, {"quantity": "the lowest temperature at which one dose of the precursor by itself leaves a C atom a nm² in broken ligands, in K", "methods_and_checks": ["Our own mean-field simulations of thermal ALD on one face of the film, every 25 °C from 50 to 650 °C, with rate constants from plane-wave DFT: rev-vdW-DF2's structures and vibrations, and each functional's single points. Doses are 10 Pa of the precursor for 2 s and 100 Pa of each co-reactant for 10 s. optB88-vdW is close kin to rev-vdW-DF2, and RPBE has no dispersion, which can give a molecule a false barrier to landing. The model has only the film's own surface and buries free carbon only where a quantity says so, so it can miss the decomposition that ends a real window. It assumes that by-products never return, so that an uphill cycle can run, that a dose of Si or B limits itself, and that just one layer of a compound film can react in a cycle, and mixes freely. It also assumes that H and a co-reactant's own species don't crowd the precursor's, though in DFT's layers they do. Many windows rest on that, so a note gives rev-vdW-DF2's value with shared crowding where it differs. Each cycle has its own list of steps, whose choice can change a carbon-bearing precursor's growth hundreds of times, and decide whether there is any. A full layer can jam, since a step's products need their whole size in it, which can give a false lack of growth. Growth can be very sensitive to those sizes: making one residue 7% smaller cut one cycle's a hundredfold, and giving fragments that differ only in H their own sizes, in place of one, moved some onsets by over 200 K, in several functionals alike. Growth counts as the film's where it's near its composition, the precursor doesn't go on depositing with its residues, and no one foreign solid stays favoured, with over one atom a nm² of its foreign elements on the face, through all the doses (in unlimited growth, the precursor's) of the last cycle, or of most of the last ones where they swing. One usually is after some dose, so a real film may be impure. Growth doesn't count as self-limited where a longer dose of the precursor, or of a co-reactant with Al or Zn, was found to raise the deposit steeply, to several layers. All four functionals put every checked deposition from a halide, a carbonyl or RuO4 too far uphill, by about half of its enthalpy's mean size, so a lack of growth, or etching, may be false even where they agree. This model missed our pass mark against published processes (70% of each outcome right, and temperatures within 50 K, better than guessing their median and 75% in order). So did an earlier version, whose cases guided its changes. It ran at its own doses, on flat faces, and is fitted to no case, but wasn't built blind to any. Growth counted, self-limited or not, at any temperature that the paper tried, unless one foreign solid stayed favoured. The figures are rev-vdW-DF2's. Its new cases are too few for a pass. Of 6 processes that grew the metal, it grew it in 3, but all of those are just old cases with one more dose. In 6 that grew an oxide or a nitride, it grew no metal, but nothing else either. For 7 precursors, its temperatures of decomposition were a mean 219 K from the published ones (42% of the absolute temperature; +162 K with its sign), or 120 K (23%; +40 K) if their carbon can become graphite, against 85 K for guessing their median. Many of the published ones are only upper bounds, and one is disputed. On the old cases, which are no test of the changes, it grew the metal in 19 of the 24 that did (RPBE in 4, and rev-vdW-DF2 in 2 if every adsorbate crowds every other), and wrongly in 3 of the 11 that didn't. It was off by 78 K (16%; +58 K) in 18 lowest reported temperatures of growth, against 47 K for guessing, and by 267 K (50%; +255 K) in 8 of decomposition, or 126 K (24%; +37 K) with graphite, against 86 K. Temperatures outside 50 to 650 °C count as those ends, and without graphite 9 of the 15 precursors didn't decompose below 650 °C. Most of the processes that grew the metal burn the ligands of Ru, Rh or Ir, and none confirms the model's growth from a chloride, or of a silicide or an aluminide. The model also missed our pass mark on published processes for Co, Cu, Ni, Pt, W and four nitrides, with no silicide or aluminide among them. They were listed beforehand, but the model was then changed after runs on closely related cycles, and a few weren't calculated. In rev-vdW-DF2 it grew the metal in 13 of 15 that did (7 if every adsorbate crowds every other, and 4 in RPBE), though two of those were only a Cu precursor's own decomposition. The count stayed at 13 until more of nitrogen's steps were added, which made it 14, but that came after these results had been seen, so the gain is no test. It grew the metal in just 2 of 12 more that had been set aside as poorer tests. It grew a conducting nitride in 2 of 10 that did, and only from 450 °C. Of 28 that gave an oxide, another nitride or nothing, it wrongly grew the conductor in 11 (4 with that crowding), and nothing in 14. With O₂ or O₃ as the only co-reactant, all 12 processes of Co, Cu, Ni and W really gave oxides, but it gave the metal in 7. It was off by a mean 122 K (23% of the absolute temperature; +89 K with its sign) in 11 lowest reported temperatures of growth, most of all on the nitrides, against 79 K for guessing their median. In 11 temperatures of decomposition, many only bounds and none on Cu or Ni, it was off by 264 K (51%; +264 K), or 135 K (26%; +84 K) with graphite, against 66 K. Those figures count as 650 °C the 2 that didn't grow below that, and the 7 that didn't decompose (1 with graphite)."], "members": [{"member": "Rh(100)", "note": "None up to 923 K in RPBE. Perhaps lower in rev-vdW-DF2, r²SCAN+rVV10 and optB88-vdW. The precursor's carbon has no sink in the model's main runs, so any that stays shuts the face, and limits the growth by assumption. A lack of deposition by the precursor alone, or a window's upper end, is therefore no sign that it's stable. In the other limit, if its carbon can also become graphite with no barrier, which may be too easy, the precursor alone first goes on depositing at 275 °C in rev-vdW-DF2. Only bare C atoms and chains become graphite, so any other fragments can jam the face, and delay that by over 100 K. Near or below the simulated amounts of O*, DFT's layers rebuild the face or react, so their saturation is unsure, and a real face may go on reacting.", "rev-vdW-DF2": 323.0, "r²SCAN+rVV10": 323.0, "optB88-vdW": 323.0}, {"member": "Rh(111)", "note": "None up to 923 K in RPBE. Perhaps lower in rev-vdW-DF2, r²SCAN+rVV10 and optB88-vdW. The precursor's carbon has no sink in the model's main runs, so any that stays shuts the face, and limits the growth by assumption. A lack of deposition by the precursor alone, or a window's upper end, is therefore no sign that it's stable. In the other limit, if its carbon can also become graphite with no barrier, which may be too easy, the precursor alone first goes on depositing at 375 °C in rev-vdW-DF2. Only bare C atoms and chains become graphite, so any other fragments can jam the face, and delay that by over 100 K.", "rev-vdW-DF2": 323.0, "r²SCAN+rVV10": 323.0, "optB88-vdW": 323.0}, {"member": "Rh(211)", "note": "Perhaps lower in rev-vdW-DF2, r²SCAN+rVV10, optB88-vdW and RPBE. In the model all sites are alike, and each fragment and top has the best place that was found, so on this face every site can act as the step's edge, and the terraces have no paths of their own. As the precursor lands, a ligand already lets go of much of its hold on the metal, so its binding includes that, and its first barriers aren't those of the whole molecule. Whether a search finds such a form is partly chance, and can make similar precursors' binding differ by over 2 eV. The precursor's carbon has no sink in the model's main runs, so any that stays shuts the face, and limits the growth by assumption. A lack of deposition by the precursor alone, or a window's upper end, is therefore no sign that it's stable. In the other limit, if its carbon can also become graphite with no barrier, which may be too easy, the precursor alone first goes on depositing at 275 °C in rev-vdW-DF2. Only bare C atoms and chains become graphite, so any other fragments can jam the face, and delay that by over 100 K.", "rev-vdW-DF2": 323.0, "r²SCAN+rVV10": 323.0, "optB88-vdW": 323.0, "RPBE": 323.0}], "agreement": {"margin": 25.0, "all methods but RPBE": {"on_each_member's_sign": {"agree": 3, "disagree": 0}, "on_each_pair's_order": {"agree": 0, "disagree": 0, "too_close_to_tell": 3}}, "all methods": {"on_each_member's_sign": {"agree": 3, "disagree": 0}, "on_each_pair's_order": {"agree": 0, "disagree": 0, "too_close_to_tell": 3}}, "r²SCAN+rVV10 against rev-vdW-DF2": {"on_each_member's_sign": {"agree": 3, "disagree": 0}, "on_each_pair's_order": {"agree": 0, "disagree": 0, "too_close_to_tell": 3}, "mean_difference": 0.0, "mean_absolute_difference_as_percent_of_the_mean_size": 0.0, "mean_absolute_difference_in_changes_between_members_as_percent_of_their_mean_size": null}, "optB88-vdW against rev-vdW-DF2": {"on_each_member's_sign": {"agree": 3, "disagree": 0}, "on_each_pair's_order": {"agree": 0, "disagree": 0, "too_close_to_tell": 3}, "mean_difference": 0.0, "mean_absolute_difference_as_percent_of_the_mean_size": 0.0, "mean_absolute_difference_in_changes_between_members_as_percent_of_their_mean_size": null}}}, {"quantity": "the lowest temperature at which the precursor by itself goes on depositing if its carbon can also become graphite with no barrier, in K", "methods_and_checks": ["Our own mean-field simulations of thermal ALD on one face of the film, every 25 °C from 50 to 650 °C, with rate constants from plane-wave DFT: rev-vdW-DF2's structures and vibrations, and each functional's single points. Doses are 10 Pa of the precursor for 2 s and 100 Pa of each co-reactant for 10 s. optB88-vdW is close kin to rev-vdW-DF2, and RPBE has no dispersion, which can give a molecule a false barrier to landing. The model has only the film's own surface and buries free carbon only where a quantity says so, so it can miss the decomposition that ends a real window. It assumes that by-products never return, so that an uphill cycle can run, that a dose of Si or B limits itself, and that just one layer of a compound film can react in a cycle, and mixes freely. It also assumes that H and a co-reactant's own species don't crowd the precursor's, though in DFT's layers they do. Many windows rest on that, so a note gives rev-vdW-DF2's value with shared crowding where it differs. Each cycle has its own list of steps, whose choice can change a carbon-bearing precursor's growth hundreds of times, and decide whether there is any. A full layer can jam, since a step's products need their whole size in it, which can give a false lack of growth. Growth can be very sensitive to those sizes: making one residue 7% smaller cut one cycle's a hundredfold, and giving fragments that differ only in H their own sizes, in place of one, moved some onsets by over 200 K, in several functionals alike. Growth counts as the film's where it's near its composition, the precursor doesn't go on depositing with its residues, and no one foreign solid stays favoured, with over one atom a nm² of its foreign elements on the face, through all the doses (in unlimited growth, the precursor's) of the last cycle, or of most of the last ones where they swing. One usually is after some dose, so a real film may be impure. Growth doesn't count as self-limited where a longer dose of the precursor, or of a co-reactant with Al or Zn, was found to raise the deposit steeply, to several layers. All four functionals put every checked deposition from a halide, a carbonyl or RuO4 too far uphill, by about half of its enthalpy's mean size, so a lack of growth, or etching, may be false even where they agree. This model missed our pass mark against published processes (70% of each outcome right, and temperatures within 50 K, better than guessing their median and 75% in order). So did an earlier version, whose cases guided its changes. It ran at its own doses, on flat faces, and is fitted to no case, but wasn't built blind to any. Growth counted, self-limited or not, at any temperature that the paper tried, unless one foreign solid stayed favoured. The figures are rev-vdW-DF2's. Its new cases are too few for a pass. Of 6 processes that grew the metal, it grew it in 3, but all of those are just old cases with one more dose. In 6 that grew an oxide or a nitride, it grew no metal, but nothing else either. For 7 precursors, its temperatures of decomposition were a mean 219 K from the published ones (42% of the absolute temperature; +162 K with its sign), or 120 K (23%; +40 K) if their carbon can become graphite, against 85 K for guessing their median. Many of the published ones are only upper bounds, and one is disputed. On the old cases, which are no test of the changes, it grew the metal in 19 of the 24 that did (RPBE in 4, and rev-vdW-DF2 in 2 if every adsorbate crowds every other), and wrongly in 3 of the 11 that didn't. It was off by 78 K (16%; +58 K) in 18 lowest reported temperatures of growth, against 47 K for guessing, and by 267 K (50%; +255 K) in 8 of decomposition, or 126 K (24%; +37 K) with graphite, against 86 K. Temperatures outside 50 to 650 °C count as those ends, and without graphite 9 of the 15 precursors didn't decompose below 650 °C. Most of the processes that grew the metal burn the ligands of Ru, Rh or Ir, and none confirms the model's growth from a chloride, or of a silicide or an aluminide. The model also missed our pass mark on published processes for Co, Cu, Ni, Pt, W and four nitrides, with no silicide or aluminide among them. They were listed beforehand, but the model was then changed after runs on closely related cycles, and a few weren't calculated. In rev-vdW-DF2 it grew the metal in 13 of 15 that did (7 if every adsorbate crowds every other, and 4 in RPBE), though two of those were only a Cu precursor's own decomposition. The count stayed at 13 until more of nitrogen's steps were added, which made it 14, but that came after these results had been seen, so the gain is no test. It grew the metal in just 2 of 12 more that had been set aside as poorer tests. It grew a conducting nitride in 2 of 10 that did, and only from 450 °C. Of 28 that gave an oxide, another nitride or nothing, it wrongly grew the conductor in 11 (4 with that crowding), and nothing in 14. With O₂ or O₃ as the only co-reactant, all 12 processes of Co, Cu, Ni and W really gave oxides, but it gave the metal in 7. It was off by a mean 122 K (23% of the absolute temperature; +89 K with its sign) in 11 lowest reported temperatures of growth, most of all on the nitrides, against 79 K for guessing their median. In 11 temperatures of decomposition, many only bounds and none on Cu or Ni, it was off by 264 K (51%; +264 K), or 135 K (26%; +84 K) with graphite, against 66 K. Those figures count as 650 °C the 2 that didn't grow below that, and the 7 that didn't decompose (1 with graphite)."], "members": [{"member": "Rh(100)", "note": "No temperature can be given in RPBE. The precursor's carbon has no sink in the model's main runs, so any that stays shuts the face, and limits the growth by assumption. A lack of deposition by the precursor alone, or a window's upper end, is therefore no sign that it's stable. In the other limit, if its carbon can also become graphite with no barrier, which may be too easy, the precursor alone first goes on depositing at 275 °C in rev-vdW-DF2. Only bare C atoms and chains become graphite, so any other fragments can jam the face, and delay that by over 100 K. Near or below the simulated amounts of O*, DFT's layers rebuild the face or react, so their saturation is unsure, and a real face may go on reacting.", "rev-vdW-DF2": 548.0, "r²SCAN+rVV10": 598.0, "optB88-vdW": 548.0}, {"member": "Rh(111)", "note": "No temperature can be given in RPBE. The precursor's carbon has no sink in the model's main runs, so any that stays shuts the face, and limits the growth by assumption. A lack of deposition by the precursor alone, or a window's upper end, is therefore no sign that it's stable. In the other limit, if its carbon can also become graphite with no barrier, which may be too easy, the precursor alone first goes on depositing at 375 °C in rev-vdW-DF2. Only bare C atoms and chains become graphite, so any other fragments can jam the face, and delay that by over 100 K.", "rev-vdW-DF2": 648.0, "r²SCAN+rVV10": 673.0, "optB88-vdW": 723.0}, {"member": "Rh(211)", "note": "No temperature can be given in RPBE. In the model all sites are alike, and each fragment and top has the best place that was found, so on this face every site can act as the step's edge, and the terraces have no paths of their own. As the precursor lands, a ligand already lets go of much of its hold on the metal, so its binding includes that, and its first barriers aren't those of the whole molecule. Whether a search finds such a form is partly chance, and can make similar precursors' binding differ by over 2 eV. The precursor's carbon has no sink in the model's main runs, so any that stays shuts the face, and limits the growth by assumption. A lack of deposition by the precursor alone, or a window's upper end, is therefore no sign that it's stable. In the other limit, if its carbon can also become graphite with no barrier, which may be too easy, the precursor alone first goes on depositing at 275 °C in rev-vdW-DF2. Only bare C atoms and chains become graphite, so any other fragments can jam the face, and delay that by over 100 K.", "rev-vdW-DF2": 548.0, "r²SCAN+rVV10": 623.0, "optB88-vdW": 523.0}], "agreement": {"margin": 25.0, "all methods": {"on_each_member's_sign": {"agree": 3, "disagree": 0}, "on_each_pair's_order": {"agree": 2, "disagree": 0, "too_close_to_tell": 1}}, "r²SCAN+rVV10 against rev-vdW-DF2": {"on_each_member's_sign": {"agree": 3, "disagree": 0}, "on_each_pair's_order": {"agree": 2, "disagree": 0, "too_close_to_tell": 1}, "mean_difference": 50.0, "mean_absolute_difference_as_percent_of_the_mean_size": 8.6, "mean_absolute_difference_in_changes_between_members_as_percent_of_their_mean_size": 50.0}, "optB88-vdW against rev-vdW-DF2": {"on_each_member's_sign": {"agree": 3, "disagree": 0}, "on_each_pair's_order": {"agree": 2, "disagree": 0, "too_close_to_tell": 1}, "mean_difference": 16.7, "mean_absolute_difference_as_percent_of_the_mean_size": 5.7, "mean_absolute_difference_in_changes_between_members_as_percent_of_their_mean_size": 100.0}}}, {"quantity": "the width of the film's window of self-limited growth up to 400 °C, in K (25 for each temperature in it)", "methods_and_checks": ["Our own mean-field simulations of thermal ALD on one face of the film, every 25 °C from 50 to 650 °C, with rate constants from plane-wave DFT: rev-vdW-DF2's structures and vibrations, and each functional's single points. Doses are 10 Pa of the precursor for 2 s and 100 Pa of each co-reactant for 10 s. optB88-vdW is close kin to rev-vdW-DF2, and RPBE has no dispersion, which can give a molecule a false barrier to landing. The model has only the film's own surface and buries free carbon only where a quantity says so, so it can miss the decomposition that ends a real window. It assumes that by-products never return, so that an uphill cycle can run, that a dose of Si or B limits itself, and that just one layer of a compound film can react in a cycle, and mixes freely. It also assumes that H and a co-reactant's own species don't crowd the precursor's, though in DFT's layers they do. Many windows rest on that, so a note gives rev-vdW-DF2's value with shared crowding where it differs. Each cycle has its own list of steps, whose choice can change a carbon-bearing precursor's growth hundreds of times, and decide whether there is any. A full layer can jam, since a step's products need their whole size in it, which can give a false lack of growth. Growth can be very sensitive to those sizes: making one residue 7% smaller cut one cycle's a hundredfold, and giving fragments that differ only in H their own sizes, in place of one, moved some onsets by over 200 K, in several functionals alike. Growth counts as the film's where it's near its composition, the precursor doesn't go on depositing with its residues, and no one foreign solid stays favoured, with over one atom a nm² of its foreign elements on the face, through all the doses (in unlimited growth, the precursor's) of the last cycle, or of most of the last ones where they swing. One usually is after some dose, so a real film may be impure. Growth doesn't count as self-limited where a longer dose of the precursor, or of a co-reactant with Al or Zn, was found to raise the deposit steeply, to several layers. All four functionals put every checked deposition from a halide, a carbonyl or RuO4 too far uphill, by about half of its enthalpy's mean size, so a lack of growth, or etching, may be false even where they agree. This model missed our pass mark against published processes (70% of each outcome right, and temperatures within 50 K, better than guessing their median and 75% in order). So did an earlier version, whose cases guided its changes. It ran at its own doses, on flat faces, and is fitted to no case, but wasn't built blind to any. Growth counted, self-limited or not, at any temperature that the paper tried, unless one foreign solid stayed favoured. The figures are rev-vdW-DF2's. Its new cases are too few for a pass. Of 6 processes that grew the metal, it grew it in 3, but all of those are just old cases with one more dose. In 6 that grew an oxide or a nitride, it grew no metal, but nothing else either. For 7 precursors, its temperatures of decomposition were a mean 219 K from the published ones (42% of the absolute temperature; +162 K with its sign), or 120 K (23%; +40 K) if their carbon can become graphite, against 85 K for guessing their median. Many of the published ones are only upper bounds, and one is disputed. On the old cases, which are no test of the changes, it grew the metal in 19 of the 24 that did (RPBE in 4, and rev-vdW-DF2 in 2 if every adsorbate crowds every other), and wrongly in 3 of the 11 that didn't. It was off by 78 K (16%; +58 K) in 18 lowest reported temperatures of growth, against 47 K for guessing, and by 267 K (50%; +255 K) in 8 of decomposition, or 126 K (24%; +37 K) with graphite, against 86 K. Temperatures outside 50 to 650 °C count as those ends, and without graphite 9 of the 15 precursors didn't decompose below 650 °C. Most of the processes that grew the metal burn the ligands of Ru, Rh or Ir, and none confirms the model's growth from a chloride, or of a silicide or an aluminide. The model also missed our pass mark on published processes for Co, Cu, Ni, Pt, W and four nitrides, with no silicide or aluminide among them. They were listed beforehand, but the model was then changed after runs on closely related cycles, and a few weren't calculated. In rev-vdW-DF2 it grew the metal in 13 of 15 that did (7 if every adsorbate crowds every other, and 4 in RPBE), though two of those were only a Cu precursor's own decomposition. The count stayed at 13 until more of nitrogen's steps were added, which made it 14, but that came after these results had been seen, so the gain is no test. It grew the metal in just 2 of 12 more that had been set aside as poorer tests. It grew a conducting nitride in 2 of 10 that did, and only from 450 °C. Of 28 that gave an oxide, another nitride or nothing, it wrongly grew the conductor in 11 (4 with that crowding), and nothing in 14. With O₂ or O₃ as the only co-reactant, all 12 processes of Co, Cu, Ni and W really gave oxides, but it gave the metal in 7. It was off by a mean 122 K (23% of the absolute temperature; +89 K with its sign) in 11 lowest reported temperatures of growth, most of all on the nitrides, against 79 K for guessing their median. In 11 temperatures of decomposition, many only bounds and none on Cu or Ni, it was off by 264 K (51%; +264 K), or 135 K (26%; +84 K) with graphite, against 66 K. Those figures count as 650 °C the 2 that didn't grow below that, and the 7 that didn't decompose (1 with graphite)."], "members": [{"member": "Rh(100)", "note": "With shared crowding, 0 K. The precursor's own deposition leaves 25 K of rev-vdW-DF2's window if its carbon can also become graphite with no barrier. At 325 °C rev-vdW-DF2 favours solid C after Rh(acac)(cod), by 0.65 eV an atom. The model keeps such atoms on top, for another dose to remove, so a real film may be less pure, or that solid. The precursor's carbon has no sink in the model's main runs, so any that stays shuts the face, and limits the growth by assumption. A lack of deposition by the precursor alone, or a window's upper end, is therefore no sign that it's stable. In the other limit, if its carbon can also become graphite with no barrier, which may be too easy, the precursor alone first goes on depositing at 275 °C in rev-vdW-DF2. Only bare C atoms and chains become graphite, so any other fragments can jam the face, and delay that by over 100 K. Near or below the simulated amounts of O*, DFT's layers rebuild the face or react, so their saturation is unsure, and a real face may go on reacting.", "rev-vdW-DF2": 175.0, "r²SCAN+rVV10": 150.0, "optB88-vdW": 200.0, "RPBE": 0.0}, {"member": "Rh(111)", "note": "With shared crowding, 0 K. The precursor's own deposition leaves 25 K of rev-vdW-DF2's window if its carbon can also become graphite with no barrier. At 375 °C rev-vdW-DF2 favours solid C after Rh(acac)(cod), by 0.82 eV an atom. The model keeps such atoms on top, for another dose to remove, so a real film may be less pure, or that solid. The precursor's carbon has no sink in the model's main runs, so any that stays shuts the face, and limits the growth by assumption. A lack of deposition by the precursor alone, or a window's upper end, is therefore no sign that it's stable. In the other limit, if its carbon can also become graphite with no barrier, which may be too easy, the precursor alone first goes on depositing at 375 °C in rev-vdW-DF2. Only bare C atoms and chains become graphite, so any other fragments can jam the face, and delay that by over 100 K. At 350 to 400 °C in optB88-vdW the cycles don't settle, but swing, and their mean is given. Such swings need the model's uniform layer, and may not be real.", "rev-vdW-DF2": 75.0, "r²SCAN+rVV10": 50.0, "optB88-vdW": 25.0, "RPBE": 0.0}, {"member": "Rh(211)", "note": "With shared crowding, 0 K. The precursor's own deposition leaves 50 K of rev-vdW-DF2's window if its carbon can also become graphite with no barrier. At 325 °C rev-vdW-DF2 favours solid C after Rh(acac)(cod), by 0.91 eV an atom. The model keeps such atoms on top, for another dose to remove, so a real film may be less pure, or that solid. In the model all sites are alike, and each fragment and top has the best place that was found, so on this face every site can act as the step's edge, and the terraces have no paths of their own. As the precursor lands, a ligand already lets go of much of its hold on the metal, so its binding includes that, and its first barriers aren't those of the whole molecule. Whether a search finds such a form is partly chance, and can make similar precursors' binding differ by over 2 eV. The precursor's carbon has no sink in the model's main runs, so any that stays shuts the face, and limits the growth by assumption. A lack of deposition by the precursor alone, or a window's upper end, is therefore no sign that it's stable. In the other limit, if its carbon can also become graphite with no barrier, which may be too easy, the precursor alone first goes on depositing at 275 °C in rev-vdW-DF2. Only bare C atoms and chains become graphite, so any other fragments can jam the face, and delay that by over 100 K. At 275 °C in r²SCAN+rVV10 the cycles don't settle, but swing, and their mean is given. Such swings need the model's uniform layer, and may not be real.", "rev-vdW-DF2": 200.0, "r²SCAN+rVV10": 175.0, "optB88-vdW": 200.0, "RPBE": 150.0}], "agreement": {"margin": 25.0, "all methods but RPBE": {"on_each_member's_sign": {"agree": 2, "disagree": 0, "too_close_to_tell": 1}, "on_each_pair's_order": {"agree": 2, "disagree": 0, "too_close_to_tell": 1}}, "all methods": {"on_each_member's_sign": {"agree": 1, "disagree": 0, "too_close_to_tell": 2}, "on_each_pair's_order": {"agree": 1, "disagree": 0, "too_close_to_tell": 2}}, "r²SCAN+rVV10 against rev-vdW-DF2": {"on_each_member's_sign": {"agree": 3, "disagree": 0}, "on_each_pair's_order": {"agree": 2, "disagree": 0, "too_close_to_tell": 1}, "mean_difference": -25.0, "mean_absolute_difference_as_percent_of_the_mean_size": 16.7, "mean_absolute_difference_in_changes_between_members_as_percent_of_their_mean_size": 0.0}, "optB88-vdW against rev-vdW-DF2": {"on_each_member's_sign": {"agree": 2, "disagree": 0, "too_close_to_tell": 1}, "on_each_pair's_order": {"agree": 2, "disagree": 0, "too_close_to_tell": 1}, "mean_difference": -8.33, "mean_absolute_difference_as_percent_of_the_mean_size": 16.7, "mean_absolute_difference_in_changes_between_members_as_percent_of_their_mean_size": 60.0}, "RPBE against rev-vdW-DF2": {"on_each_member's_sign": {"agree": 1, "disagree": 0, "too_close_to_tell": 2}, "on_each_pair's_order": {"agree": 1, "disagree": 0, "too_close_to_tell": 2}, "mean_difference": -100.0, "mean_absolute_difference_as_percent_of_the_mean_size": 66.7, "mean_absolute_difference_in_changes_between_members_as_percent_of_their_mean_size": 100.0}}}]}